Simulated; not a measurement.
{"title": "Ta dissolved in NbO-type WN", "series": ["Guests in NbO-type WN, between the sites", "Guests in NbO-type WN, on the W site", "Ta in conducting nitrides, between the sites", "Ta in conducting nitrides, on a metal's site"], "method": "Plane-wave PAW DFT in our DFT code, in a neutral periodic cell of the ideal crystal, of fixed size, at 0 K, with no zero-point energy or spin–orbit coupling. The learned potential PET-OMat-S 1.0 proposed starting structures, and gives none of the values. r²SCAN relaxed them with quicker settings: a 2×2×2 k-mesh, a smearing of 0.2 eV, coarser grids, larger cores for a host's late metals, and plane waves that fade out around 390 eV. r²SCAN's energies are single points at those structures, on a 6×6×6 mesh (interpolated from a coarser one) with that cutoff at 510 eV and a search for lower electronic and magnetic states, and are extrapolated from a smearing of 0.1 eV to none. PBEsol, RPBE and optB86b-vdW gave single points on the coarse mesh, with spin only where r²SCAN has moments and with those structures stretched to each one's own lattice, and take r²SCAN's correction for the mesh. Tantalum has 13 valence electrons.", "definitions": "A solution energy is that of putting one guest atom in the crystal, and is positive where that costs energy. The guest comes from body-centred cubic Ta. A removed host atom goes to a reservoir at either of two limits. Each is where the host meets that pure element (body-centred cubic W; N₂ gas) or, if that comes first, where the other element's vacancies cost nothing. Each method has its own limits, which are named as in r²SCAN. These are outer bounds, which ignore antisites, the host's other compounds and any that the guest would form. A relaxation volume is by how much the defect would swell a free crystal, from the cell's pressure. The strain energy is roughly what that swelling would take off the solution energy, and hasn't been taken off. A route's highest saddle includes the making of any vacancy, and so is its activation energy in equilibrium, along its easiest direction. Routes and sites that aren't listed aren't compared, and may be lower.", "known_errors": "These solution energies haven't been checked against measurements. Interstitials' barriers in compounds haven't been checked against measurements. In tests, a final mesh 1.6 times as dense moved 9 solution energies by 0.03 eV on average (0.9% of their size, and 0.06 eV at most). Cells of twice the size moved 15 solution energies by 0.05 eV on average (1.4% of their size, and 0.19 eV at most). VASP in our DFT code's place moved 9 solution energies by 0.01 eV on average (0.3% of their size, and 0.03 eV at most).", "host": {"name": "NbO-type WN", "structure": "NbO type, which is rock salt with ordered vacancies on a quarter of both sites", "space_group": "Pm-3m (221)", "r²SCAN lattice constants, Å": [4.101, 4.101, 4.101], "r²SCAN bulk modulus, GPa": 371, "supercell": "96 sites, at least 11.6 Å from their images", "formation energy, eV per atom": {"r²SCAN": -0.48, "PBEsol": -0.55, "RPBE": -0.24, "optB86b-vdW": -0.54}, "r²SCAN mean Bader charges, e": {"W": 1.51, "N": -1.51}, "r²SCAN chemical potentials, in eV from the pure elements'": {"W-rich": {"W": 0.0, "N": -0.96}, "N-rich": {"W": -0.96, "N": 0.0}}}, "sites": {"on the W site": {"solution energy, eV": {"against pure W": {"r²SCAN": -1.09, "PBEsol": -0.95, "RPBE": -0.98, "optB86b-vdW": -0.98}, "W-rich": {"r²SCAN": -1.09, "PBEsol": -0.95, "RPBE": -0.98, "optB86b-vdW": -0.98}, "N-rich": {"r²SCAN": -2.05, "PBEsol": -2.05, "RPBE": -1.45, "optB86b-vdW": -2.07}}, "agreement": "r²SCAN, PBEsol, RPBE and optB86b-vdW put its value against pure W from -1.09 to -0.95 eV, a spread of 13% of r²SCAN's value.", "in r²SCAN": {"guest's nearest atoms' distances, Å": {"N": [2.08, 2.08, 2.09, 2.09]}, "guest's Bader charge, e": 1.83, "guest's Bader volume, Å³": 11.4, "guest's moment, μB": 0.0, "relaxation volume, Å³": 1.6, "those distances in the perfect crystal, Å": {"N": [2.05, 2.05, 2.05, 2.05]}, "guest's distance from the site, Å": 0.0, "largest move of a host atom, Å": 0.03, "strain energy of the fixed cell, eV": 0.0, "atoms around the guest (x y z from it, Å)": "N 2.08 0.00 0.00; N 0.00 0.00 -2.08; N 0.00 0.00 2.09; N -2.09 0.00 0.00; W 2.06 -2.05 0.00; W -2.06 -2.05 0.00; W 0.00 -2.05 -2.06; W -2.06 2.05 0.00; W 2.06 2.05 0.00; W 0.00 2.05 -2.06; W 0.00 -2.05 2.06; W 0.00 2.05 2.06"}}, "added, as an interstitial": {"solution energy, eV": {"r²SCAN": -0.5, "PBEsol": -0.97, "RPBE": -0.39, "optB86b-vdW": -0.81}, "agreement": "r²SCAN, PBEsol, RPBE and optB86b-vdW put it from -0.97 to -0.39 eV, a spread of 116% of r²SCAN's value.", "in r²SCAN": {"form": "The guest lies off the sites, 2.05 Å from the nearest.", "guest's nearest atoms' distances, Å": {"N": [2.14, 2.14, 2.15, 2.15, 2.15, 2.15]}, "guest's Bader charge, e": 1.97, "guest's Bader volume, Å³": 9.8, "guest's moment, μB": 0.0, "relaxation volume, Å³": 9.3, "atoms around the guest (x y z from it, Å)": "N 0.00 0.00 2.14; N 0.00 0.00 -2.14; N 0.00 -2.15 0.00; N -2.15 0.00 0.00; N 2.15 0.00 0.00; N 0.00 2.15 0.00; W 0.00 -2.06 2.10; W 2.08 -2.08 0.00; W -2.06 0.00 -2.11; W 2.06 0.00 -2.11; W -2.08 -2.08 0.00; W 0.00 2.06 2.11; W 2.08 2.08 0.00; W -2.08 2.09 0.00; W 0.00 -2.13 -2.11; W -2.13 0.00 2.11; W 2.13 0.00 2.11; W 0.00 2.14 -2.11", "strain energy of the fixed cell, eV": 0.09}}}, "compared": {"W-rich": {"lowest of these sites": {"r²SCAN": "W site", "PBEsol": "interstitial", "RPBE": "W site", "optB86b-vdW": "W site"}, "each route's highest saddle over the guest on its lowest site, eV": {"as an interstitial": {"r²SCAN": 8.24, "PBEsol": 7.91, "RPBE": 7.92, "optB86b-vdW": 7.81}}}, "N-rich": {"lowest of these sites": {"r²SCAN": "W site", "PBEsol": "W site", "RPBE": "W site", "optB86b-vdW": "W site"}, "each route's highest saddle over the guest on its lowest site, eV": {"as an interstitial": {"r²SCAN": 9.2, "PBEsol": 8.99, "RPBE": 8.4, "optB86b-vdW": 8.9}}}}, "run_times": ["r²SCAN relaxation of the perfect supercell, in our DFT code (96 atoms): 46 s on 16 vCPUs (AMD EPYC).", "r²SCAN single points at the full cutoff, on the fine mesh with a search for lower electronic states, and on the coarse mesh, in our DFT code, 5 runs (96 to 97 atoms): 579 to 2,424 s each on 16 vCPUs (AMD EPYC, Intel Xeon).", "single points in PBEsol, RPBE, optB86b-vdW, in our DFT code, 3 runs (96 to 97 atoms): 85 to 2,258 s each on 8 vCPUs (AMD EPYC).", "relaxations of a reference crystal or molecule in each functional, in our DFT code, 8 runs (1 to 6 atoms): 5 to 14 s each on 8 vCPUs (AMD EPYC).", "a search for single sites' forms with the learned potential PET-OMat-S 1.0, which only proposes structures (96 atoms): 58 s on 4 vCPUs (AMD EPYC).", "r²SCAN relaxations of one site, in our DFT code (96 atoms): 103 s on 8 vCPUs (AMD EPYC).", "a search for forms and paths with the learned potential PET-OMat-S 1.0, which only proposes structures, 2 runs (97 atoms): 1,794 to 2,336 s each on 8 vCPUs (AMD EPYC, Intel Xeon).", "a stretch of the search for the lowest path, which is many r²SCAN relaxations and elastic bands, in our DFT code, 11 runs (97 atoms): 6 to 5,371 s each on 16 vCPUs (AMD EPYC, Intel Xeon).", "a search for forms and paths with the learned potential PET-MAD-S 1.6, which only proposes structures (97 atoms): 3,632 s on 8 vCPUs (AMD EPYC)."]}